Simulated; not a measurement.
{"formula": "Ra2CeOsO6", "space_group": "Fm-3m", "property": "Bader charges", "method": {"name": "r²SCAN, with Bader's analysis of the density", "program": "our DFT code", "known_error": "In our tests on over 100 crystals, our DFT code's and VASP's mean charges of an element differed by 0.01 e in the median, and by about 0.3 e at most, in perchlorates, where our DFT code's match a calculation with all the electrons."}, "notes": ["A Bader charge is not an oxidation state: in a salt it's usually smaller, and in an alloy it also counts how the atoms share the space.", "Our own script averages the atoms' charges, and gives any maximum of the density on a bond between two like atoms of a non-metal or metalloid to those atoms.", "Electrons between the atoms, as in an electride, count as an atom's unless the density has a maximum there.", "The values leave out spin–orbit coupling.", "The remaining notes are on the crystal's structure and ground state.", "Nearly all the compounds of Ra from which the hull is built are copies of like elements' compounds, so a missing competing phase is likelier than usual.", "r²SCAN leaves the 4f electron of trivalent Ce at the Fermi level, which can make an insulator a metal. A partly filled 4f shell has several states in r²SCAN, and a calculation can end in one that is up to 0.1 eV per atom above the lowest.", "Without a U, r²SCAN can turn an insulating oxide or halide with moments into a metal.", "The magnetic orders were compared without spin–orbit coupling, which is strong on Os, and can change which is lowest.", "r²SCAN can give a metal moments that are too large, or that the real one lacks, and can choose the wrong order."], "caution": "The crystal's structure or ground state is in some doubt; see the notes after the results.", "values": {"mean_charges_e": {"Ra": 1.61, "Ce": 2.2, "Os": 2.1, "O": -1.25}, "mean_basin_volumes_Å3": {"Ra": 25.4, "Ce": 15.4, "Os": 11.4, "O": 13.0}}, "structure": {"cell": {"a": 8.542}, "sites": [["Ra", "8c", 0.25, 0.25, 0.25], ["Ce", "4a", 0, 0, 0], ["Os", "4b", 0.5, 0.5, 0.5], ["O", "24e", 0.2654, 0, 0]], "relaxed_in": "r²SCAN", "starting_structure": "a guess, made by putting other elements into another crystal's structure, with its cell estimated from like compounds, by learned potentials and a fit to DFT's volumes"}, "ground_state": {"method": "r²SCAN", "program": "our DFT code", "energy_above_hull_meV_per_atom": 0, "magnetic_order": "ferrimagnetic"}, "notes_on_the_results": {"notes": ["The remaining notes are on the crystal's structure and ground state.", "The Os ions lie on a symmetry axis and, by a rough count from the net moment, may have their d level partly filled. Uniform strains that split it led to no clearly lower state, but no run started from a Jahn–Teller distortion that alternates from ion to ion. So r²SCAN could have missed a gap that needs such a distortion, or an order of the orbitals or charges.", "In its magnetic order, a distortion strains the crystal by up to 0.3% and shifts atoms by up to 0.03 Å, which is averaged out in the structure that is given.", "Spin–orbit coupling takes the ground state's density of states at the Fermi level from 0.39 to 0.48 per eV per atom."]}, "run_times": {"this_property": ["Our DFT code, r²SCAN single point with Bader charges (20 atoms, 256 k-points, spin-polarised): 2.1 min on 16 vCPUs (Intel Xeon)."]}}